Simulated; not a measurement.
{"series": "Adsorption of the compounds MMe3 on fluorinated α-Al₂O₃(1-102), with 8.2 terminal F and 8.2 bridging F per nm²", "what_changes": "the central atom M", "about": "These values are gathered from the members' own records, and the series may have further members that aren't given here. A pair of members is compared in the methods that have both. The methods disagree on it if two put it in opposite orders, each by more than any stated margin, and it's otherwise too close to tell if one is within that margin. Signs are counted likewise. A percentage is null where the mean size is within the margin. Agreement between methods doesn't show that they're right.", "quantities": [{"quantity": "adsorption energy, in eV", "methods_and_checks": ["Plane-wave PAW DFT, with one adsorbate in a periodic slab's cell. A learned potential proposed the poses, r²SCAN+rVV10 relaxed the best, and the other functionals took its lowest structure, which they relaxed again on metals and left as it was elsewhere, so another form may be lower in them. Each value is for the lowest structure found in which the adsorbate stays whole, counted from the clean slab and the free adsorbate, and is negative for binding. A member that reacted in every start, or in effect in its lowest structure, is missing. Reactions weren't searched for and no barrier was calculated, so a member with no remark on a lower product may be only metastable too. Members can also differ in their cell, as each one's coverage shows, and unlike surfaces in their slab's thickness and in how fully they're ended."], "members": [{"member": "AlMe3", "note": "0.8 per nm²; Al bonded to the surface's F at 2.14 Å; counted from a metastable form of the clean slab; counted from the monomer, though its vapour can be largely dimers; its class is unchecked against measurements; its own record has a doubt. ", "r²SCAN+rVV10": -0.59, "rev-vdW-DF2": -0.46, "RPBE-D3": -0.42, "HSE06-D3": -0.62, "ωB97M-V": -0.59}, {"member": "GaMe3", "note": "0.8 per nm²; Ga partly bonded to the surface's F at 2.41 Å; counted from a metastable form of the clean slab; its class is unchecked against measurements; its own record has a doubt. ", "r²SCAN+rVV10": -0.48, "rev-vdW-DF2": -0.37, "RPBE-D3": -0.36, "HSE06-D3": -0.51, "ωB97M-V": -0.48}, {"member": "InMe3", "note": "0.8 per nm²; In partly bonded to the surface's F at 2.53 Å; counted from a metastable form of the clean slab; its class is unchecked against measurements; its own record has a doubt. ", "r²SCAN+rVV10": -0.52, "rev-vdW-DF2": -0.39, "RPBE-D3": -0.39, "HSE06-D3": -0.56, "ωB97M-V": -0.51}], "agreement": {"margin": 0.05, "all methods": {"on_each_member's_sign": {"agree": 3, "disagree": 0}, "on_each_pair's_order": {"agree": 1, "disagree": 0, "too_close_to_tell": 2}}, "rev-vdW-DF2 against r²SCAN+rVV10": {"on_each_member's_sign": {"agree": 3, "disagree": 0}, "on_each_pair's_order": {"agree": 2, "disagree": 0, "too_close_to_tell": 1}, "mean_difference": 0.123, "mean_absolute_difference_as_percent_of_the_mean_size": 23.3, "mean_absolute_difference_in_changes_between_members_as_percent_of_their_mean_size": 18.2}, "RPBE-D3 against r²SCAN+rVV10": {"on_each_member's_sign": {"agree": 3, "disagree": 0}, "on_each_pair's_order": {"agree": 1, "disagree": 0, "too_close_to_tell": 2}, "mean_difference": 0.14, "mean_absolute_difference_as_percent_of_the_mean_size": 26.4, "mean_absolute_difference_in_changes_between_members_as_percent_of_their_mean_size": 45.5}, "HSE06-D3 against r²SCAN+rVV10": {"on_each_member's_sign": {"agree": 3, "disagree": 0}, "on_each_pair's_order": {"agree": 2, "disagree": 0, "too_close_to_tell": 1}, "mean_difference": -0.0333, "mean_absolute_difference_as_percent_of_the_mean_size": 6.3, "mean_absolute_difference_in_changes_between_members_as_percent_of_their_mean_size": 9.1}, "ωB97M-V against r²SCAN+rVV10": {"on_each_member's_sign": {"agree": 3, "disagree": 0}, "on_each_pair's_order": {"agree": 2, "disagree": 0, "too_close_to_tell": 1}, "mean_difference": 0.00333, "mean_absolute_difference_as_percent_of_the_mean_size": 0.6, "mean_absolute_difference_in_changes_between_members_as_percent_of_their_mean_size": 9.1}}}]}